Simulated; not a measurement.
{"series": "Local modes of N_O–Sr_Hf in polar orthorhombic HfO₂, by charge", "what_changes": "the charge", "about": "These values are gathered from the members' own records, and the series may have further members that aren't given here. A pair of members is compared in the methods that have both. The methods disagree on it if two put it in opposite orders, each by more than any stated margin, and it's otherwise too close to tell if one is within that margin. Signs are counted likewise. A percentage is null where the mean size is within the margin. Agreement between methods doesn't show that they're right.", "quantities": [{"quantity": "the harmonic wavenumber of the highest local vibrational mode of the defect's light atoms and their neighbours, in cm⁻¹", "methods_and_checks": ["Plane-wave PAW DFT in VASP, by finite displacements, in cells of 64 to 224 sites. Each method relaxes the defect itself, on one fixed lattice. A mode counts as local only outside the host's phonon bands, so a defect with none may still vibrate faster than one whose mode lies in a gap between them. Another method's value is for the mode that is highest in r²SCAN, though it may not be that method's own highest. It's r²SCAN's value times their ratio, which may be from a smaller cell or fewer k-points. A small v is a vacancy. For modes of heavier atoms, r²SCAN passed a check against 45 measured lines in semiconductors, with none in an oxide. It found no mode for one. Its harmonic values of the rest were 2.0% off on average and 9% at worst, and its changes between defects in one host were 8% off, with the right sign in 269 of the 270 that were over 3%. HSE06 was about 2% off, and PBEsol and RPBE 3 to 4% too low."], "members": [{"member": "-1", "note": "In r²SCAN no such mode was found."}, {"member": "0", "note": "In r²SCAN it lies 27% above the host's phonon bands. The light atom with the largest share is N (54%), which is nearest to O at 1.40 Å and Hf at 2.17 Å.", "r²SCAN": 1002.0, "HSE06": 1081.0, "PBEsol": 1006.0, "RPBE": 980.0}, {"member": "+1", "note": "In r²SCAN it lies 19% above the host's phonon bands. The light atom with the largest share is N (66%), which is nearest to O at 1.47 Å and O at 1.48 Å. Its form may be metastable in r²SCAN.", "r²SCAN": 937.0, "HSE06": 998.0, "PBEsol": 935.0, "RPBE": 913.0}, {"member": "+2", "note": "In r²SCAN it lies 42% above the host's phonon bands. The light atom with the largest share is N (57%), which is nearest to O at 1.35 Å and O at 1.37 Å.", "r²SCAN": 1120.0, "HSE06": 1203.0, "PBEsol": 1108.0, "RPBE": 1084.0}], "agreement": {"margin": 10.0, "all methods": {"on_each_member's_sign": {"agree": 3, "disagree": 0}, "on_each_pair's_order": {"agree": 3, "disagree": 0}}, "HSE06 against r²SCAN": {"on_each_member's_sign": {"agree": 3, "disagree": 0}, "on_each_pair's_order": {"agree": 3, "disagree": 0}, "mean_difference": 74.3, "mean_absolute_difference_as_percent_of_the_mean_size": 7.3, "mean_absolute_difference_in_changes_between_members_as_percent_of_their_mean_size": 12.0}, "PBEsol against r²SCAN": {"on_each_member's_sign": {"agree": 3, "disagree": 0}, "on_each_pair's_order": {"agree": 3, "disagree": 0}, "mean_difference": -3.33, "mean_absolute_difference_as_percent_of_the_mean_size": 0.6, "mean_absolute_difference_in_changes_between_members_as_percent_of_their_mean_size": 8.7}, "RPBE against r²SCAN": {"on_each_member's_sign": {"agree": 3, "disagree": 0}, "on_each_pair's_order": {"agree": 3, "disagree": 0}, "mean_difference": -27.3, "mean_absolute_difference_as_percent_of_the_mean_size": 2.7, "mean_absolute_difference_in_changes_between_members_as_percent_of_their_mean_size": 7.7}}}]}